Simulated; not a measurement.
{"material": "P4₂/nmc HfO₂(001) on R-3c IrF₃(10-14)", "family": "junctions of semiconductors and insulators", "design": {"substrate": "IrF3", "film": "HfO2 P4_2/nmc", "fit": 1}, "method": "One abrupt interface between two stoichiometric slabs in vacuum, at 0 K, with the film strained to the substrate. Indices are on the axes of each space group's standard setting. Each crystal was relaxed beforehand in r²SCAN+rVV10 in VASP. The learned potential PET-MAD ranked its faces and endings, and with D3 chose the arrangement, and but for magnetic metals and some other magnets set the film's thinning and inner displacements and each slab's far face, which DFT holds as they are. r²SCAN+rVV10 in our DFT code (PAW, 480 eV, dipole correction) relaxed up to 6 Å on each side of the interface, and the same atoms of each slab alone, for up to three pairs of endings. The values are those of the pair with the highest work of separation less the cost of its two cuts, which is the potential's less what the bare slabs gain in DFT. Band edges are those of the unstrained bulk crystals in HSE06, plus any spin–orbit shift from r²SCAN in VASP, lined up by the atoms' potentials in each slab's middle, and followed to the interface along any field there.", "check_against_measurements": {"summary": "The valence offsets were compared with published measurements on 103 pairs, whatever face was measured, and the conduction offsets on 40, many of them derived from measured gaps. They were 0.91 and 0.93 eV off (root mean square). Half of the valence offsets were within 0.38 eV, but 19 missed by over 1 eV, and the worst by 3.9 eV. Sorted afterwards, those with a face that is said to be made neutral by a partly filled plane, or with a warning of a field, did no better than predicting no change, and those with a gap of over 6 eV were about 1.2 eV off. The work and the dipole are unchecked. About a fifth of the library was added after this comparison: most of its magnets, ordered alloys and semimetals, every crystal of over 24 atoms, and those with Pr, Nd or a noble gas.", "properties": {"valence offset": {"bar": "missed, with a mean error in a change of 0.92 eV, against a bar of 0.35 and 1.76 for predicting no change", "least_change_taken_as_resolved": "0.95 eV"}, "conduction offset": {"bar": "missed, with a mean error in a change of 0.70 eV, against a bar of 0.35 and 1.42 for predicting no change", "least_change_taken_as_resolved": "0.95 eV"}}}, "known_limit": "Our DFT code often warns that a k-mesh, which is shifted off Γ, lacks the crystal's symmetry. For 107 bulk crystals with that warning, the HSE06 gaps were within 0.1 eV of VASP's. Its effect on the slabs is untested.", "warnings": ["Nothing tests how far the two crystals would react in time, or whether this interface could be grown. Other faces, endings or oxygen contents can give very different values."], "caution": "Some of these results are doubtful; see the notes after them.", "substrate": {"formula": "IrF3", "space_group": "R-3c", "lattice_lengths_A": [4.888, 4.888, 13.604], "face": "(10-14)", "cells_in_the_ending": 1, "outer_planes_before_relaxing": "F₂, Ir₂F₂ at 0.9 Å, F₂ at 1.7 Å, F₂ at 2.7 Å", "on_the_relaxed_bare_face": "each element's outermost atom lies at a depth of 0.0 Å for F and 1.2 Å for Ir", "hse06_gap_eV": 3.23, "r2scan_rvv10_gap_without_spin_orbit_coupling_eV": 1.74, "spin_orbit_coupling_included": true, "bare_ionisation_energy_eV": 7.97, "bare_electron_affinity_eV": 4.74}, "film": {"formula": "HfO2", "space_group": "P4_2/nmc", "lattice_lengths_A": [3.564, 3.564, 5.152], "face": "(001)", "cells_in_the_ending": 1, "outer_planes_before_relaxing": "O, Hf at 1.0 Å, O at 2.1 Å, O at 2.6 Å", "on_the_relaxed_bare_face": "each element's outermost atom lies at a depth of 0.0 Å for O and 1.0 Å for Hf", "note": "The lattice lengths are the unstrained crystal's, and the bare levels the strained film's.", "hse06_gap_eV": 6.3, "r2scan_rvv10_gap_without_spin_orbit_coupling_eV": 5.16, "spin_orbit_coupling_included": true, "bare_ionisation_energy_eV": 9.13, "bare_electron_affinity_eV": 2.83}, "fit": "6 cells of HfO₂(001) on 2 of IrF₃(10-14), with [110] along [1-210], in 70.8 Å² and 238 atoms; the film is strained by −3.0% and −4.2% in the plane and +2.2% along its normal", "values": {"valence_offset_eV": -2.0, "conduction_offset_eV": 1.08, "work_of_separation_J_per_m2": 2.5, "shortest_distance_across_A": 2.0, "interface_dipole_eV": -0.84, "alignment": "straddling (type I), with the lower conduction edge in IrF₃ and the higher valence edge in IrF₃"}, "standard_errors": {}, "definitions": {"valence_offset_eV": "The film's valence edge less the substrate's.", "conduction_offset_eV": "The film's conduction edge less the substrate's.", "work_of_separation_J_per_m2": "The energy to part the interface into two relaxed slabs, with the film still strained.", "shortest_distance_across_A": "The shortest distance between an atom of the substrate and one of the film.", "interface_dipole_eV": "How far joining raises the film's levels against the substrate's, from where a common vacuum level puts them."}, "search": ["the learned potential PET-MAD, with D3's dispersion, relaxed 32 placings of 3 pairs of endings, and has a work of separation of 2.46 J/m² for this one", "IrF₃ ends, before relaxing and in one cell of its face, in F₂, Ir₂F₂ at 0.9 Å, F₂ at 1.7 Å, F₂ at 2.7 Å", "HfO₂ ends, before relaxing and in one cell of its face, in O, Hf at 1.0 Å, O at 2.1 Å, O at 2.6 Å"], "other_endings": ["in the same DFT with IrF₃ ending in F₂, Ir₂F₂ at 1.8 Å, F₂ at 2.7 Å, which ranks 0.33 J/m² behind: valence offset −2.09 eV, conduction offset +0.98 eV, dipole −0.99 eV and work of separation 2.26 J/m², with a bare ionisation energy of 8.02 eV for IrF₃ and O–Ir nearest across (its joined cell's furthest atom, of F, moved 2.56 Å; less sure, for states deep in a bare slab's gap, a rearranged joined cell, a rearranged bare slab and the start of a reaction or of mixing)", "in the same DFT with IrF₃ ending in F, F at 0.9 Å, Ir₂F₂ at 1.8 Å, F₂ at 2.7 Å (the cut goes through a plane of F₂, and leaves it partly filled, with F), which ranks 0.55 J/m² behind: valence offset −1.44 eV, conduction offset +1.63 eV, dipole −0.53 eV and work of separation 2.11 J/m², with a bare ionisation energy of 8.22 eV for IrF₃ and O–Ir nearest across (its joined cell's furthest atom, of O, moved 1.85 Å; less sure, for a field in a slab, next to no gap in the joined cell, states deep in a bare slab's gap and a rearranged joined cell)"], "bonding": "shortest distance across 2.00 Å (O–Ir, the film's atom first); contacts within 1.17 times their covalent radii and 0.7 Å of both atoms' shortest: O–Ir 5.7 per nm² at 2.00–2.04 Å, Hf–F 9.9 per nm² at 2.11–2.70 Å", "structure": {"cell_A": [[4.888, 0.0, 0.0], [0.0, 14.481, 0.0], [0.0, 0.0, 50.4]], "symbols": "F F Ir Ir F F F F F F Ir Ir F F F F F F Ir Ir F F F F F F Ir Ir F F F F F F Ir Ir F F F F F F Ir Ir F F F F F F Ir Ir F F F F F F Ir Ir F F F F F F Ir Ir F F F F F F Ir Ir F F F F F F Ir Ir F F F F F F Ir Ir F F F F F F Ir Ir F F F F F F Ir Ir F F F F O Hf O O Hf O O Hf O O Hf O O Hf O O Hf O O Hf O O Hf O O Hf O O Hf O O Hf O O Hf O O Hf O O Hf O O Hf O O Hf O O Hf O O Hf O O Hf O O Hf O O Hf O O Hf O O Hf O O Hf O O Hf O O Hf O O Hf O O Hf O O Hf O O Hf O O Hf O O Hf O O Hf O O Hf O O Hf O O Hf O O Hf O O Hf O O Hf O O Hf O O Hf O O Hf O", "substrate_atoms": 112, "positions_from_the_learned_potential_A": [[1.27, 2.89, 6.58], [3.62, 6.5, 6.57], [4.87, 5.77, 7.8], [0.01, 2.15, 7.8], [0.89, 0.33, 7.7], [4.0, 3.95, 7.7], [3.28, 1.28, 8.73], [1.6, 4.9, 8.73], [4.13, 6.01, 9.62], [0.76, 2.38, 9.63], [2.44, 1.65, 10.5], [2.45, 5.27, 10.5], [3.31, 3.45, 10.49], [1.58, 7.07, 10.49], [0.8, 4.52, 11.38], [4.08, 0.9, 11.38], [1.65, 2.02, 12.33], [3.23, 5.64, 12.33], [4.89, 4.9, 13.18], [4.89, 1.28, 13.18], [0.87, 6.71, 13.18], [4.02, 3.09, 13.18], [3.23, 0.54, 14.04], [1.65, 4.16, 14.04], [4.1, 5.32, 14.98], [0.79, 1.7, 14.98], [2.44, 0.96, 15.83], [2.44, 4.58, 15.83], [3.31, 2.77, 15.83], [1.58, 6.39, 15.83], [0.79, 3.84, 16.69], [4.1, 0.22, 16.69], [1.65, 1.38, 17.63], [3.23, 5.0, 17.63], [4.89, 4.26, 18.49], [4.89, 0.64, 18.49], [0.87, 6.07, 18.49], [4.02, 2.45, 18.49], [3.23, 7.14, 19.34], [1.65, 3.52, 19.34], [4.09, 4.64, 20.29], [0.77, 1.05, 20.29], [2.4, 0.26, 21.15], [2.46, 3.86, 21.17], [3.3, 2.05, 21.18], [1.62, 5.68, 21.16], [0.86, 3.08, 22.09], [4.14, 6.72, 22.02], [1.55, 0.59, 22.98], [3.31, 4.23, 22.96], [0.09, 3.61, 23.91], [4.7, 14.33, 23.81], [1.07, 5.34, 23.87], [4.05, 1.78, 23.97], [3.42, 6.65, 24.95], [1.68, 3.12, 25.03], [1.27, 10.13, 6.58], [3.62, 13.74, 6.57], [4.87, 13.01, 7.8], [0.01, 9.39, 7.8], [0.89, 7.57, 7.7], [4.0, 11.19, 7.7], [3.28, 8.52, 8.73], [1.6, 12.14, 8.73], [4.13, 13.25, 9.62], [0.76, 9.62, 9.63], [2.44, 8.89, 10.5], [2.45, 12.51, 10.5], [3.31, 10.7, 10.49], [1.58, 14.32, 10.49], [0.8, 11.76, 11.38], [4.08, 8.14, 11.38], [1.65, 9.26, 12.33], [3.23, 12.88, 12.33], [4.89, 12.14, 13.18], [4.89, 8.52, 13.18], [0.87, 13.95, 13.18], [4.02, 10.33, 13.18], [3.23, 7.78, 14.04], [1.65, 11.4, 14.04], [4.1, 12.56, 14.98], [0.79, 8.94, 14.98], [2.44, 8.2, 15.83], [2.44, 11.82, 15.83], [3.31, 10.01, 15.83], [1.58, 13.63, 15.83], [0.79, 11.08, 16.69], [4.1, 7.46, 16.69], [1.65, 8.62, 17.63], [3.23, 12.24, 17.63], [4.89, 11.5, 18.49], [4.89, 7.88, 18.49], [0.87, 13.31, 18.49], [4.02, 9.69, 18.49], [3.23, 14.38, 19.34], [1.65, 10.76, 19.34], [4.07, 11.87, 20.28], [0.83, 8.26, 20.29], [2.49, 7.49, 21.14], [2.41, 11.12, 21.16], [3.3, 9.31, 21.15], [1.55, 12.92, 21.16], [0.72, 10.46, 22.02], [4.12, 14.04, 21.9], [1.74, 7.85, 22.96], [3.13, 11.38, 23.03], [4.76, 10.6, 23.88], [0.13, 7.1, 23.83], [0.6, 12.47, 23.78], [3.96, 8.78, 23.76], [3.02, 13.58, 24.54], [1.49, 9.88, 24.89], [4.04, 11.99, 43.83], [0.37, 10.78, 42.83], [4.04, 9.57, 41.84], [4.04, 11.98, 41.15], [2.81, 10.79, 40.13], [4.04, 9.59, 39.09], [4.04, 12.0, 38.52], [0.37, 10.79, 37.47], [4.03, 9.58, 36.4], [4.03, 12.0, 35.91], [2.81, 10.79, 34.84], [4.03, 9.58, 33.77], [4.03, 12.0, 33.28], [0.37, 10.79, 32.21], [4.15, 9.48, 31.14], [3.89, 11.95, 30.59], [2.96, 10.69, 29.36], [4.35, 9.62, 28.42], [3.97, 12.16, 27.84], [0.55, 10.92, 26.97], [3.96, 10.19, 25.71], [4.04, 2.33, 43.83], [0.37, 1.12, 42.83], [4.04, 14.4, 41.84], [4.04, 2.33, 41.15], [2.81, 1.14, 40.13], [4.04, 14.42, 39.09], [4.04, 2.35, 38.52], [0.37, 1.14, 37.47], [4.03, 14.41, 36.4], [4.03, 2.34, 35.91], [2.81, 1.14, 34.84], [4.03, 14.41, 33.77], [4.03, 2.35, 33.28], [0.37, 1.14, 32.21], [4.03, 14.37, 31.13], [4.1, 2.29, 30.57], [2.83, 1.04, 29.68], [4.22, 0.11, 28.51], [4.44, 2.58, 27.8], [0.69, 1.06, 27.22], [0.02, 14.4, 25.79], [1.6, 14.4, 43.83], [2.82, 13.19, 42.83], [1.6, 11.98, 41.84], [1.6, 14.4, 41.15], [0.36, 13.2, 40.13], [1.59, 12.0, 39.09], [1.59, 14.42, 38.52], [2.81, 13.2, 37.47], [1.59, 12.0, 36.4], [1.59, 14.41, 35.91], [0.37, 13.2, 34.84], [1.59, 12.0, 33.77], [1.59, 14.41, 33.28], [2.81, 13.2, 32.21], [1.42, 12.12, 31.24], [1.55, 14.44, 30.72], [0.38, 13.14, 29.63], [1.35, 11.64, 28.76], [1.77, 14.15, 28.25], [3.05, 13.58, 26.67], [1.7, 12.26, 26.2], [4.04, 7.16, 43.83], [0.37, 5.95, 42.83], [4.04, 4.74, 41.84], [4.04, 7.16, 41.15], [2.81, 5.96, 40.13], [4.04, 4.76, 39.09], [4.04, 7.18, 38.52], [0.37, 5.96, 37.47], [4.03, 4.76, 36.4], [4.03, 7.17, 35.91], [2.81, 5.96, 34.84], [4.03, 4.76, 33.77], [4.03, 7.17, 33.28], [0.37, 5.96, 32.21], [4.25, 4.6, 31.2], [3.89, 7.12, 30.45], [2.7, 6.07, 29.2], [4.15, 4.9, 28.46], [3.52, 7.18, 27.42], [0.16, 5.93, 26.8], [4.27, 4.3, 25.69], [1.6, 4.75, 43.83], [2.82, 3.54, 42.83], [1.6, 2.33, 41.84], [1.6, 4.74, 41.15], [0.36, 3.55, 40.13], [1.59, 2.35, 39.09], [1.59, 4.76, 38.52], [2.81, 3.55, 37.47], [1.59, 2.34, 36.4], [1.59, 4.76, 35.91], [0.37, 3.55, 34.84], [1.59, 2.34, 33.77], [1.59, 4.76, 33.28], [2.81, 3.55, 32.21], [1.61, 2.37, 31.15], [1.8, 4.77, 30.41], [0.38, 3.57, 29.56], [1.87, 2.43, 28.56], [1.74, 4.78, 27.42], [2.89, 3.27, 26.75], [2.53, 1.22, 26.37], [1.6, 9.57, 43.83], [2.82, 8.37, 42.83], [1.6, 7.16, 41.84], [1.6, 9.57, 41.15], [0.36, 8.38, 40.13], [1.59, 7.18, 39.09], [1.59, 9.59, 38.52], [2.81, 8.38, 37.47], [1.59, 7.17, 36.4], [1.59, 9.58, 35.91], [0.37, 8.38, 34.84], [1.59, 7.17, 33.77], [1.59, 9.59, 33.28], [2.81, 8.38, 32.21], [1.5, 7.22, 31.14], [1.75, 9.59, 30.56], [0.39, 8.39, 29.67], [1.08, 6.99, 28.43], [1.91, 9.49, 27.59], [2.75, 8.52, 26.12], [1.01, 7.41, 25.64]], "relaxed_positions_A": [[1.27, 2.89, 6.58], [3.62, 6.5, 6.57], [4.87, 5.77, 7.8], [0.01, 2.15, 7.8], [0.89, 0.33, 7.7], [4.0, 3.95, 7.7], [3.28, 1.28, 8.73], [1.6, 4.9, 8.73], [4.13, 6.01, 9.62], [0.76, 2.38, 9.63], [2.44, 1.65, 10.5], [2.45, 5.27, 10.5], [3.31, 3.45, 10.49], [1.58, 7.07, 10.49], [0.8, 4.52, 11.38], [4.08, 0.9, 11.38], [1.65, 2.02, 12.33], [3.23, 5.64, 12.33], [4.89, 4.9, 13.18], [4.89, 1.28, 13.18], [0.87, 6.71, 13.18], [4.02, 3.09, 13.18], [3.23, 0.54, 14.04], [1.65, 4.16, 14.04], [4.1, 5.32, 14.98], [0.79, 1.7, 14.98], [2.44, 0.96, 15.83], [2.44, 4.58, 15.83], [3.31, 2.77, 15.83], [1.58, 6.39, 15.83], [0.79, 3.84, 16.69], [4.1, 0.22, 16.69], [1.65, 1.38, 17.63], [3.23, 5.0, 17.63], [4.89, 4.26, 18.49], [4.89, 0.64, 18.49], [0.87, 6.07, 18.49], [4.02, 2.45, 18.49], [3.23, 7.14, 19.34], [1.65, 3.52, 19.34], [4.09, 4.65, 20.29], [0.77, 1.07, 20.29], [2.41, 0.28, 21.14], [2.46, 3.88, 21.16], [3.3, 2.07, 21.16], [1.62, 5.7, 21.17], [0.83, 3.12, 22.08], [4.14, 6.75, 22.01], [1.54, 0.64, 22.96], [3.3, 4.27, 22.95], [0.08, 3.65, 23.89], [4.7, 14.37, 23.77], [1.07, 5.38, 23.89], [4.03, 1.83, 23.9], [3.4, 6.7, 24.9], [1.68, 3.17, 25.0], [1.27, 10.13, 6.58], [3.62, 13.74, 6.57], [4.87, 13.01, 7.8], [0.01, 9.39, 7.8], [0.89, 7.57, 7.7], [4.0, 11.19, 7.7], [3.28, 8.52, 8.73], [1.6, 12.14, 8.73], [4.13, 13.25, 9.62], [0.76, 9.62, 9.63], [2.44, 8.89, 10.5], [2.45, 12.51, 10.5], [3.31, 10.7, 10.49], [1.58, 14.32, 10.49], [0.8, 11.76, 11.38], [4.08, 8.14, 11.38], [1.65, 9.26, 12.33], [3.23, 12.88, 12.33], [4.89, 12.14, 13.18], [4.89, 8.52, 13.18], [0.87, 13.95, 13.18], [4.02, 10.33, 13.18], [3.23, 7.78, 14.04], [1.65, 11.4, 14.04], [4.1, 12.56, 14.98], [0.79, 8.94, 14.98], [2.44, 8.2, 15.83], [2.44, 11.82, 15.83], [3.31, 10.01, 15.83], [1.58, 13.63, 15.83], [0.79, 11.08, 16.69], [4.1, 7.46, 16.69], [1.65, 8.62, 17.63], [3.23, 12.24, 17.63], [4.89, 11.5, 18.49], [4.89, 7.88, 18.49], [0.87, 13.31, 18.49], [4.02, 9.69, 18.49], [3.23, 14.38, 19.34], [1.65, 10.76, 19.34], [4.07, 11.88, 20.28], [0.82, 8.27, 20.29], [2.49, 7.51, 21.14], [2.41, 11.14, 21.15], [3.3, 9.34, 21.13], [1.55, 12.95, 21.14], [0.7, 10.51, 21.99], [4.13, 14.06, 21.86], [1.75, 7.89, 22.95], [3.13, 11.42, 23.01], [4.75, 10.63, 23.86], [0.13, 7.14, 23.82], [0.59, 12.5, 23.73], [3.96, 8.81, 23.7], [3.02, 13.6, 24.5], [1.49, 9.9, 24.86], [4.07, 12.01, 43.78], [0.4, 10.8, 42.78], [4.07, 9.59, 41.79], [4.07, 12.01, 41.11], [2.83, 10.81, 40.09], [4.06, 9.61, 39.05], [4.06, 12.03, 38.48], [0.39, 10.81, 37.43], [4.06, 9.6, 36.36], [4.06, 12.02, 35.86], [2.83, 10.81, 34.79], [4.06, 9.61, 33.73], [4.06, 12.02, 33.23], [0.39, 10.81, 32.16], [4.16, 9.53, 31.1], [3.87, 12.0, 30.54], [2.97, 10.72, 29.29], [4.35, 9.63, 28.38], [3.96, 12.17, 27.78], [0.54, 10.94, 26.93], [3.97, 10.18, 25.68], [4.07, 2.36, 43.78], [0.4, 1.15, 42.78], [4.07, 14.42, 41.79], [4.07, 2.35, 41.11], [2.83, 1.16, 40.09], [4.06, 14.44, 39.05], [4.06, 2.37, 38.48], [0.39, 1.16, 37.43], [4.06, 14.43, 36.36], [4.06, 2.37, 35.86], [2.83, 1.16, 34.79], [4.06, 14.43, 33.73], [4.06, 2.37, 33.23], [0.39, 1.16, 32.16], [4.04, 14.41, 31.09], [4.1, 2.33, 30.55], [2.85, 1.08, 29.62], [4.22, 0.11, 28.46], [4.4, 2.58, 27.82], [0.68, 1.08, 27.19], [0.01, 14.44, 25.76], [1.62, 14.42, 43.78], [2.84, 13.22, 42.78], [1.62, 12.01, 41.79], [1.62, 14.42, 41.11], [0.39, 13.23, 40.09], [1.62, 12.03, 39.05], [1.62, 14.44, 38.48], [2.83, 13.23, 37.43], [1.61, 12.02, 36.36], [1.61, 14.43, 35.86], [0.39, 13.23, 34.79], [1.61, 12.02, 33.73], [1.61, 14.44, 33.23], [2.83, 13.23, 32.16], [1.41, 12.18, 31.21], [1.56, 14.49, 30.66], [0.39, 13.17, 29.58], [1.33, 11.66, 28.73], [1.77, 14.18, 28.2], [3.03, 13.61, 26.61], [1.68, 12.29, 26.16], [4.07, 7.18, 43.78], [0.4, 5.97, 42.78], [4.07, 4.77, 41.79], [4.07, 7.18, 41.11], [2.83, 5.99, 40.09], [4.06, 4.78, 39.05], [4.06, 7.2, 38.48], [0.39, 5.99, 37.43], [4.06, 4.78, 36.36], [4.06, 7.19, 35.86], [2.83, 5.99, 34.79], [4.06, 4.78, 33.73], [4.06, 7.2, 33.23], [0.39, 5.99, 32.16], [4.24, 4.65, 31.15], [3.89, 7.17, 30.41], [2.71, 6.11, 29.15], [4.16, 4.93, 28.42], [3.51, 7.2, 27.39], [0.16, 5.96, 26.78], [4.27, 4.34, 25.68], [1.62, 4.77, 43.78], [2.84, 3.56, 42.78], [1.62, 2.35, 41.79], [1.62, 4.77, 41.11], [0.39, 3.57, 40.09], [1.62, 2.37, 39.05], [1.62, 4.79, 38.48], [2.83, 3.57, 37.43], [1.61, 2.36, 36.36], [1.61, 4.78, 35.86], [0.39, 3.57, 34.79], [1.61, 2.37, 33.73], [1.61, 4.78, 33.23], [2.83, 3.57, 32.16], [1.6, 2.41, 31.11], [1.78, 4.82, 30.38], [0.38, 3.61, 29.53], [1.84, 2.46, 28.53], [1.74, 4.81, 27.41], [2.88, 3.3, 26.72], [2.52, 1.26, 26.34], [1.62, 9.6, 43.78], [2.84, 8.39, 42.78], [1.62, 7.18, 41.79], [1.62, 9.59, 41.11], [0.39, 8.4, 40.09], [1.62, 7.2, 39.05], [1.62, 9.61, 38.48], [2.83, 8.4, 37.43], [1.61, 7.19, 36.36], [1.61, 9.61, 35.86], [0.39, 8.4, 34.79], [1.61, 7.19, 33.73], [1.61, 9.61, 33.23], [2.83, 8.4, 32.16], [1.5, 7.27, 31.11], [1.76, 9.65, 30.53], [0.4, 8.43, 29.64], [1.08, 7.02, 28.41], [1.91, 9.52, 27.57], [2.74, 8.54, 26.09], [1.0, 7.45, 25.62]], "largest_force_eV_per_A": 0.052}, "notes_on_the_results": {"warnings": ["Alone, the slab of IrF₃ has states deep in its gap, as a face that isn't fully reconstructed does. Its bare levels, the dipole and the work may therefore be far from a real surface's, and so may the line-up where the crystals hardly bond.", "In the slab of HfO₂, the elements' potentials have shifted from the bulk's by amounts that differ by 0.53 eV, and their mean places its edges.", "The joined cell has rearranged, moving an atom of O in HfO₂ by 1.5 Å, and another search could end elsewhere."]}, "run_times": ["structure search with the learned potential PET-MAD and D3 (238 atoms): 883 s on 16 vCPUs (Intel Xeon).", "r²SCAN+rVV10 potentials and edges of a bulk crystal in our DFT code, 2 runs (6 to 8 atoms): 4 to 5 s each on 16 vCPUs (AMD EPYC).", "HSE06 band edges of a bulk crystal in our DFT code, 2 runs (6 to 8 atoms): 7 to 9 s each on 16 vCPUs (AMD EPYC).", "r²SCAN+rVV10 relaxation of a slab in our DFT code, 7 runs (112 to 238 atoms): 140 to 3,152 s each on 16 vCPUs (AMD EPYC, Intel Xeon).", "r²SCAN+rVV10 single point of a slab in our DFT code, 7 runs (112 to 238 atoms): 56 to 612 s each on 16 vCPUs (AMD EPYC, Intel Xeon)."]}